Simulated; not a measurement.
{"series": "Local modes of an interstitial F paired with another defect, in silicon", "what_changes": "the partner, with the pair's charge", "about": "These values are gathered from the members' own records, and the series may have further members that aren't given here. A pair of members is compared in the methods that have both. The methods disagree on it if two put it in opposite orders, each by more than any stated margin, and it's otherwise too close to tell if one is within that margin. Signs are counted likewise. A percentage is null where the mean size is within the margin. Agreement between methods doesn't show that they're right.", "quantities": [{"quantity": "the harmonic wavenumber of the highest local vibrational mode of the defect's light atoms and their neighbours, in cm⁻¹", "methods_and_checks": ["Plane-wave PAW DFT in VASP, by finite displacements, in cells of 64 to 224 sites. Each method relaxes the defect itself, on one fixed lattice. A mode counts as local only outside the host's phonon bands, so a defect with none may still vibrate faster than one whose mode lies in a gap between them. Another method's value is for the mode that is highest in r²SCAN, though it may not be that method's own highest. It's r²SCAN's value times their ratio, which may be from a smaller cell or fewer k-points. A small v is a vacancy. For modes of heavier atoms, r²SCAN passed a check against 45 measured lines in semiconductors, with none in an oxide. It found no mode for one. Its harmonic values of the rest were 2.0% off on average and 9% at worst, and its changes between defects in one host were 8% off, with the right sign in 269 of the 270 that were over 3%. HSE06 was about 2% off, and PBEsol and RPBE 3 to 4% too low."], "members": [{"member": "v_Si–F_i(+1)", "note": "In r²SCAN it lies 37% above the host's phonon bands. The light atom with the largest share is F (55%), which is nearest to Si at 1.65 Å. Its form may be metastable in r²SCAN.", "r²SCAN": 713.0, "HSE06": 722.0, "PBEsol": 661.0, "RPBE": 652.0}, {"member": "v_Si–F_i(-1)", "note": "In r²SCAN it lies 51% above the host's phonon bands. The light atom with the largest share is F (58%), which is nearest to Si at 1.63 Å. Its spin is undecided.", "r²SCAN": 783.0, "HSE06": 796.0, "PBEsol": 721.0, "RPBE": 725.0}, {"member": "N_Si–F_i(0)", "note": "In r²SCAN it lies 64% above the host's phonon bands. The light atom with the largest share is F (64%), which is nearest to Si at 1.62 Å.", "r²SCAN": 850.0, "HSE06": 842.0, "PBEsol": 788.0, "RPBE": 794.0}, {"member": "F_i–F_i(0)", "note": "In r²SCAN it lies 17% above the host's phonon bands. The light atom with the largest share is F (22%), which is nearest to Si at 1.72 Å and Si at 2.14 Å.", "r²SCAN": 607.0, "HSE06": 616.0, "PBEsol": 572.0, "RPBE": 577.0}, {"member": "Al_Si–F_i(0)", "note": "In r²SCAN it lies 39% above the host's phonon bands. The light atom with the largest share is F (77%), which is nearest to Si at 1.69 Å and Al at 1.79 Å.", "r²SCAN": 723.0, "HSE06": 719.0, "PBEsol": 645.0, "RPBE": 653.0}, {"member": "S_Si–F_i(+1)", "note": "In r²SCAN it lies 59% above the host's phonon bands. The light atom with the largest share is F (63%), which is nearest to Si at 1.62 Å.", "r²SCAN": 826.0, "HSE06": 837.0, "PBEsol": 780.0, "RPBE": 782.0}, {"member": "S_Si–F_i(0)", "note": "In r²SCAN it lies 59% above the host's phonon bands. The light atom with the largest share is F (64%), which is nearest to Si at 1.62 Å. A small gap between its levels may soften it.", "r²SCAN": 824.0, "HSE06": 834.0, "PBEsol": 770.0, "RPBE": 779.0}, {"member": "Zn_Si–F_i(+1)", "note": "In r²SCAN it lies 46% above the host's phonon bands. The light atom with the largest share is F (64%), which is nearest to Si at 1.64 Å and Zn at 2.07 Å. A small gap between its levels may soften it.", "r²SCAN": 759.0, "HSE06": 770.0, "PBEsol": 715.0, "RPBE": 727.0}, {"member": "Zn_Si–F_i(-1)", "note": "In r²SCAN it lies 56% above the host's phonon bands. The light atom with the largest share is F (65%), which is nearest to Si at 1.63 Å and Zn at 2.06 Å.", "r²SCAN": 808.0, "HSE06": 817.0, "PBEsol": 741.0, "RPBE": 747.0}, {"member": "Zn_Si–F_i(0)", "note": "In r²SCAN it lies 47% above the host's phonon bands. The light atom with the largest share is F (64%), which is nearest to Si at 1.64 Å and Zn at 2.06 Å.", "r²SCAN": 763.0, "HSE06": 772.0, "PBEsol": 716.0, "RPBE": 718.0}, {"member": "Ga_Si–F_i(0)", "note": "In r²SCAN it lies 45% above the host's phonon bands. The light atom with the largest share is F (68%), which is nearest to Si at 1.65 Å and Ga at 2.00 Å.", "r²SCAN": 751.0, "HSE06": 763.0, "PBEsol": 696.0, "RPBE": 700.0}, {"member": "Ge_Si–F_i(+1)", "note": "In r²SCAN it lies 16% above the host's phonon bands. The light atom with the largest share is F (81%), which is nearest to Si at 1.75 Å and Si at 1.75 Å.", "r²SCAN": 604.0, "HSE06": 600.0, "PBEsol": 541.0, "RPBE": 541.0}, {"member": "Ge_Si–F_i(-1)", "note": "In r²SCAN no such mode was found. It's sensitive to the cell's size."}, {"member": "As_Si–F_i(0)", "note": "In r²SCAN no such mode was found."}, {"member": "Se_Si–F_i(+1)", "note": "In r²SCAN it lies 57% above the host's phonon bands. The light atom with the largest share is F (63%), which is nearest to Si at 1.62 Å.", "r²SCAN": 817.0, "HSE06": 826.0, "PBEsol": 771.0, "RPBE": 769.0}, {"member": "Se_Si–F_i(0)", "note": "In r²SCAN it lies 58% above the host's phonon bands. The light atom with the largest share is F (63%), which is nearest to Si at 1.62 Å. A small gap between its levels may soften it.", "r²SCAN": 819.0, "HSE06": 831.0, "PBEsol": 776.0, "RPBE": 773.0}, {"member": "In_Si–F_i(0)", "note": "In r²SCAN it lies 47% above the host's phonon bands. The light atom with the largest share is F (67%), which is nearest to Si at 1.65 Å and In at 2.17 Å.", "r²SCAN": 765.0, "HSE06": 781.0, "PBEsol": 712.0, "RPBE": 714.0}, {"member": "Sn_Si–F_i(-1)", "note": "In r²SCAN no such mode was found."}, {"member": "Sb_Si–F_i(0)", "note": "In r²SCAN it lies 2% above the host's phonon bands. The light atom with the largest share is F (38%), which is nearest to Si at 1.75 Å.", "r²SCAN": 529.0, "HSE06": 531.0, "PBEsol": 504.0}, {"member": "Te_Si–F_i(+1)", "note": "In r²SCAN it lies 18% above the host's phonon bands. The light atom with the largest share is F (61%), which is nearest to Si at 1.70 Å.", "r²SCAN": 614.0, "HSE06": 619.0, "PBEsol": 566.0, "RPBE": 557.0}, {"member": "Pt_Si–F_i(+1)", "note": "In r²SCAN it lies 53% above the host's phonon bands. The light atom with the largest share is F (60%), which is nearest to Si at 1.63 Å.", "r²SCAN": 792.0, "HSE06": 797.0, "PBEsol": 748.0, "RPBE": 749.0}, {"member": "Pt_Si–F_i(-1)", "note": "In r²SCAN it lies 46% above the host's phonon bands. The light atom with the largest share is F (59%), which is nearest to Si at 1.64 Å.", "r²SCAN": 759.0, "HSE06": 765.0, "PBEsol": 710.0, "RPBE": 707.0}, {"member": "Pt_Si–F_i(0)", "note": "In r²SCAN it lies 10% above the host's phonon bands. The light atom with the largest share is F (63%), which is nearest to Si at 1.72 Å and Si at 1.84 Å.", "r²SCAN": 572.0, "HSE06": 568.0, "PBEsol": 543.0, "RPBE": 540.0}, {"member": "Au_Si–F_i(+1)", "note": "In r²SCAN it lies 57% above the host's phonon bands. The light atom with the largest share is F (62%), which is nearest to Si at 1.62 Å.", "r²SCAN": 815.0, "HSE06": 818.0, "PBEsol": 769.0, "RPBE": 767.0}, {"member": "Au_Si–F_i(+2)", "note": "In r²SCAN it lies 53% above the host's phonon bands. The light atom with the largest share is F (61%), which is nearest to Si at 1.63 Å.", "r²SCAN": 796.0, "HSE06": 802.0, "PBEsol": 757.0, "RPBE": 756.0}, {"member": "Au_Si–F_i(-1)", "note": "In r²SCAN it lies 52% above the host's phonon bands. The light atom with the largest share is F (62%), which is nearest to Si at 1.63 Å.", "r²SCAN": 787.0, "HSE06": 806.0, "PBEsol": 743.0, "RPBE": 747.0}, {"member": "Au_Si–F_i(0)", "note": "In r²SCAN it lies 59% above the host's phonon bands. The light atom with the largest share is F (63%), which is nearest to Si at 1.62 Å. Its spin is undecided.", "r²SCAN": 826.0, "HSE06": 842.0, "PBEsol": 773.0, "RPBE": 777.0}, {"member": "Bi_Si–F_i(0)", "note": "In r²SCAN it lies 10% above the host's phonon bands. The light atom with the largest share is F (55%), which is nearest to Si at 1.72 Å.", "r²SCAN": 571.0, "HSE06": 573.0, "PBEsol": 536.0, "RPBE": 525.0}], "agreement": {"margin": 10.0, "all methods": {"on_each_member's_sign": {"agree": 25, "disagree": 0}, "on_each_pair's_order": {"agree": 253, "disagree": 2, "too_close_to_tell": 45}}, "HSE06 against r²SCAN": {"on_each_member's_sign": {"agree": 25, "disagree": 0}, "on_each_pair's_order": {"agree": 262, "disagree": 0, "too_close_to_tell": 38}, "mean_difference": 6.96, "mean_absolute_difference_as_percent_of_the_mean_size": 1.2, "mean_absolute_difference_in_changes_between_members_as_percent_of_their_mean_size": 7.4}, "PBEsol against r²SCAN": {"on_each_member's_sign": {"agree": 25, "disagree": 0}, "on_each_pair's_order": {"agree": 257, "disagree": 1, "too_close_to_tell": 42}, "mean_difference": -48.8, "mean_absolute_difference_as_percent_of_the_mean_size": 6.6, "mean_absolute_difference_in_changes_between_members_as_percent_of_their_mean_size": 12.8}, "RPBE against r²SCAN": {"on_each_member's_sign": {"agree": 24, "disagree": 0}, "on_each_pair's_order": {"agree": 236, "disagree": 0, "too_close_to_tell": 40}, "mean_difference": -48.7, "mean_absolute_difference_as_percent_of_the_mean_size": 6.5, "mean_absolute_difference_in_changes_between_members_as_percent_of_their_mean_size": 12.3}}}]}